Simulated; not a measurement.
{"formula": "Li2ReH9", "space_group": "Cm", "property": "orbital make-up of the electronic states", "method": {"name": "r²SCAN, with Löwdin's projections of the states", "program": "our DFT code", "known_error": "In our tests on 61 crystals, our DFT code and VASP agreed within 0.05 eV on a centre and 1 point on a share nine times in ten, but another choice of orbitals often changes a share by 10 to 60% of itself, and typically moves a centre by 0.1 eV, or by 0.3 for an early metal's d and 0.7 for a metal's p."}, "notes": ["Our DFT code projects the states on free atoms' orbitals, made orthogonal by Löwdin's method, and our own script averages over energy, so counts and shares are approximate.", "A shell's centre is the mean energy of the middle 80% of its filled states, over all its element's atoms, and its marks are the means around their 10% and 90% points. Its count includes its share of the bonds, so a formally empty shell has one too.", "Energies are from the valence-band top, and states are counted down to −12 eV. A shell may have gaps between its marks, so its centre is a mean and needn't be a level. Weight in a distant band can pull a mark far out, and the centre too.", "The shares of the highest filled and the lowest empty state are means over any states that are degenerate with them. Those within 0.3 eV can differ, since a flatter band nearby can outweigh that state.", "The rest of the states lies in shells that aren't named, such as most elements' outer s, or in no orbital, as between the atoms. Most metals' empty p shells aren't projected on, so their neighbours' counts and shares take in part of that weight.", "These states are calculated without spin–orbit coupling, which would split Re 5d.", "The remaining notes are on the crystal's structure and ground state.", "The gap in r²SCAN is typically 20 to 30% too narrow, by our tests.", "With spin–orbit coupling a gap in r²SCAN is usually too narrow, so it needn't be nearer the real one than the gap without."], "caution": "The crystal's structure or ground state is in some doubt; see the notes after the results.", "values": {"filled_shells": {"Re 5d": {"electrons_per_atom": 6.1, "centre_eV": -1.76, "lower_mark_eV": -2.8, "upper_mark_eV": -0.6}, "H 1s": {"electrons_per_atom": 1.2, "centre_eV": -1.9, "lower_mark_eV": -4.9, "upper_mark_eV": -0.4}}, "shares_within_0.3_eV_of_the_valence_band_top_percent": {"H 1s": 80, "Re 5d": 16, "the rest": 4}, "shares_within_0.3_eV_of_the_conduction_band_bottom_percent": {"H 1s": 44, "Re 5d": 39, "the rest": 18}, "shares_of_the_highest_filled_state_percent": {"H 1s": 72, "Re 5d": 24, "the rest": 4}, "shares_of_the_lowest_empty_state_percent": {"H 1s": 42, "Re 5d": 38, "the rest": 20}}, "structure": {"cell": {"a": 8.562, "b": 13.771, "c": 5.004, "beta": 95.92}, "sites": [["Li", "2a", 0, 0, 0], ["Li", "2a", 0.3227, 0, 0.4579], ["Li", "4b", 0.0694, 0.2846, 0.8507], ["Li", "4b", 0.2686, 0.3656, 0.3695], ["Re", "2a", 0.6459, 0, 0.8486], ["Re", "4b", 0.1237, 0.1711, 0.3602], ["H", "2a", 0.4517, 0, 0.8373], ["H", "2a", 0.7816, 0, 0.6224], ["H", "2a", 0.7811, 0, 0.1213], ["H", "4b", 0.0683, 0.4248, 0.6016], ["H", "4b", 0.0739, 0.4247, 0.0731], ["H", "4b", 0.0541, 0.2839, 0.3341], ["H", "4b", 0.1674, 0.0946, 0.6208], ["H", "4b", 0.1754, 0.0881, 0.1357], ["H", "4b", 0.2237, 0.2388, 0.6041], ["H", "4b", 0.2254, 0.232, 0.14], ["H", "4b", 0.2492, 0.3965, 0.8629], ["H", "4b", 0.3143, 0.1481, 0.3979], ["H", "4b", 0.4864, 0.3174, 0.0919], ["H", "4b", 0.486, 0.3104, 0.5751], ["H", "4b", 0.4981, 0.4215, 0.356]], "relaxed_in": "r²SCAN", "starting_structure": "a guess, made by putting other elements into another crystal's structure, and relaxing or resizing it with learned potentials"}, "ground_state": {"method": "r²SCAN", "program": "our DFT code", "energy_above_hull_meV_per_atom": 0, "magnetic_order": "none"}, "notes_on_the_results": {"notes": ["The remaining notes are on the crystal's structure and ground state.", "The crystal's relaxation moved far from the starting structure."]}, "run_times": {"this_property": ["Our DFT code, r²SCAN single point with density of states (36 atoms, 80 k-points, 704-point k-mesh for the density of states): 83 s on 16 vCPUs (Intel Xeon)."]}}